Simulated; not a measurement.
{"material": "amorphous Sb₁₅Ge₉Se₇₆", "family": "chalcogenide glasses", "design": {"Ge": 9, "As": 0, "Sb": 15, "Si": 0, "Ga": 0, "chalcogens": {"Se": 100}}, "nominal_atomic_percent": {"Sb": 15, "Ge": 9, "Se": 76.0}, "method": "One small cell of this glass. Two learned potentials were used, both NEPs fitted to r²SCAN-D3. The second is the first, fitted further with 1,739 structures of Sb with S, Se or Te. The second quenched this cell from the melt, at the density of its own larger glasses. The first's quench, which is also among the runs, only gave the glass's own record its density. r²SCAN-D3 in the DFT code relaxed the atoms without spin, with the volume held, and HSE06 was run on the result. A gap lies between a cell's highest filled and lowest empty levels at Γ. The gap without tail states leaves about four orbitals per hundred atoms out of each band. The formation energy is from the elements' crystals, with no correction. The quench is many orders of magnitude faster than any real melt's, and the glass has no hydrogen or pores, so a deposited film may be denser or lighter. This composition may crystallise or unmix when it is really melted. The potentials' structures are approximate, which can leave the gaps a little too narrow, and the second's haven't been compared with measurements.", "check_against_measurements": "None of these values has been checked against measurements.", "atoms_in_the_cell": {"Ge": 7, "Sb": 12, "Se": 60}, "shows_crystalline_order": false, "formation_energy_ev_per_atom": -0.085, "r2scan_gap_ev": null, "r2scan_gap_without_tail_states_ev": 1.64, "hse06_gap_ev": null, "hse06_gap_without_tail_states_ev": 2.171, "relaxation": {"converged": true, "largest_force_left_ev_per_angstrom": 0.022}, "structure_from_the_learned_potential": {"cubic_cell_side_angstrom": 13.639, "positions_angstrom": {"Ge": [[3.94, 10.292, 9.387], [3.638, 2.0, 0.485], [11.018, 13.233, 4.566], [2.116, 8.604, 0.54], [9.201, 8.514, 2.38], [12.428, 2.077, 0.677], [8.511, 0.581, 6.904]], "Sb": [[9.842, 7.736, 9.374], [5.499, 1.091, 9.448], [8.127, 7.1, 5.934], [5.917, 4.933, 13.123], [1.308, 5.095, 8.262], [0.749, 11.904, 8.223], [4.025, 11.235, 0.691], [6.08, 2.767, 6.14], [0.455, 2.672, 11.071], [9.598, 5.272, 13.434], [11.341, 5.093, 6.836], [12.217, 8.014, 13.195]], "Se": [[12.103, 6.316, 1.625], [2.001, 0.579, 8.771], [11.169, 1.024, 12.547], [13.338, 3.959, 13.251], [6.925, 9.484, 10.964], [8.641, 2.55, 5.617], [11.311, 6.177, 11.593], [4.456, 10.46, 3.208], [0.681, 0.286, 5.43], [2.352, 9.726, 3.855], [6.173, 3.456, 8.636], [3.152, 11.796, 11.074], [3.595, 8.005, 10.03], [7.272, 5.178, 3.238], [9.356, 12.229, 5.943], [0.934, 11.117, 10.699], [5.676, 7.233, 6.89], [11.532, 9.89, 10.292], [2.085, 1.711, 6.693], [11.054, 7.444, 3.428], [8.852, 9.114, 7.383], [4.385, 8.793, 13.558], [5.841, 7.474, 10.442], [6.599, 11.837, 13.469], [2.008, 7.686, 2.764], [7.141, 3.627, 1.453], [4.915, 2.673, 12.248], [11.79, 12.418, 12.839], [2.827, 10.652, 7.333], [0.402, 3.696, 3.922], [9.586, 10.857, 1.957], [12.695, 3.882, 8.771], [7.789, 0.431, 10.524], [10.14, 11.272, 11.591], [11.906, 10.784, 1.981], [2.311, 4.373, 10.584], [10.031, 0.495, 2.582], [5.18, 6.217, 3.305], [9.144, 5.289, 8.312], [12.59, 11.479, 4.125], [7.513, 8.835, 3.986], [1.001, 7.238, 12.631], [6.791, 0.335, 0.722], [7.919, 4.698, 11.512], [1.804, 0.635, 13.3], [0.41, 7.455, 9.012], [4.869, 0.662, 2.063], [6.104, 0.145, 6.952], [2.912, 4.021, 1.52], [12.176, 1.2, 5.901], [2.699, 3.214, 3.713], [0.317, 5.613, 5.209], [4.492, 5.75, 5.528], [9.495, 1.039, 9.043], [12.041, 7.543, 7.712], [8.52, 7.642, 0.25], [10.982, 2.654, 2.489], [0.488, 0.68, 1.593], [6.248, 10.838, 9.164], [1.236, 10.751, 0.569]]}}, "structure_relaxed_by_dft": {"cubic_cell_side_angstrom": 13.639, "positions_angstrom": {"Ge": [[4.496, 10.491, 9.479], [3.519, 2.042, 0.535], [10.415, 12.901, 4.947], [2.33, 8.396, 0.798], [9.81, 8.51, 2.214], [12.165, 1.509, 0.525], [7.729, 0.91, 6.818]], "Sb": [[10.118, 7.575, 9.595], [4.819, 1.287, 9.482], [8.537, 7.477, 5.685], [6.022, 4.69, 13.397], [1.308, 4.735, 7.878], [1.27, 11.466, 7.835], [4.365, 11.158, 1.263], [5.328, 3.156, 6.12], [0.268, 2.413, 11.189], [9.988, 5.552, 13.303], [11.297, 5.262, 6.851], [12.823, 8.398, 13.24]], "Se": [[12.831, 6.625, 1.551], [1.653, 0.347, 8.416], [10.625, 1.018, 12.384], [12.976, 3.551, 13.371], [7.067, 8.55, 10.857], [7.84, 2.783, 5.373], [11.611, 6.034, 11.362], [4.668, 10.762, 3.818], [0.059, 0.317, 5.027], [2.377, 10.241, 3.847], [5.477, 3.815, 8.551], [4.007, 12.287, 10.856], [3.516, 8.545, 10.546], [7.207, 6.034, 2.725], [8.389, 12.413, 6.059], [1.181, 11.205, 10.427], [6.143, 7.821, 6.693], [12.597, 10.182, 10.278], [1.659, 1.384, 6.286], [11.126, 6.892, 3.269], [9.611, 9.164, 7.254], [4.677, 8.688, 0.481], [5.333, 7.066, 10.326], [6.75, 12.067, 0.729], [2.023, 8.018, 3.183], [7.072, 3.793, 1.944], [5.31, 2.237, 12.652], [10.112, 12.39, 12.105], [3.64, 10.671, 7.266], [0.26, 3.926, 4.118], [11.117, 10.341, 1.337], [12.622, 3.727, 8.451], [7.158, 0.303, 10.208], [10.947, 11.82, 9.996], [12.755, 10.92, 2.959], [2.164, 3.86, 10.605], [9.832, 13.627, 2.709], [5.034, 6.71, 3.297], [9.169, 5.476, 8.433], [11.514, 10.786, 4.948], [8.095, 9.194, 3.663], [1.338, 6.763, 13.035], [6.453, 0.304, 2.186], [8.029, 4.748, 11.745], [1.862, 0.663, 12.922], [0.762, 7.11, 8.805], [4.164, 0.695, 2.454], [5.355, 0.435, 6.965], [2.767, 4.166, 1.3], [11.626, 0.97, 6.075], [2.498, 3.542, 3.57], [0.385, 5.836, 5.489], [4.909, 6.127, 5.601], [8.581, 1.622, 8.914], [12.251, 7.626, 7.81], [9.036, 8.013, 0.004], [10.962, 2.031, 2.512], [0.34, 13.606, 0.947], [6.822, 10.049, 9.052], [1.015, 10.28, 0.291]]}}, "notes_on_the_results": {"why_null": "Values of r2scan_gap_ev and hse06_gap_ev that aren't known to be sound are left out."}, "run_times": ["the first learned potential's quench at 0.5 K/ps in LAMMPS, 4 melts to a run, 4 runs (400 atoms): 6,151 to 6,422 s each on 4 vCPUs (AMD EPYC).", "the second learned potential's quench at 0.5 K/ps in LAMMPS, 16 melts to a run: 7,215 s on 16 vCPUs (AMD EPYC).", "the second learned potential's quench of small cells in LAMMPS, 6 cells to a run: 109 s on 8 vCPUs (Intel Xeon).", "r²SCAN-D3 relaxation of the atoms in the DFT code, 6 cells to a run: 321 s on 16 vCPUs (AMD EPYC).", "HSE06 single point, 6 cells to a run: 295 s on 16 vCPUs (Intel Xeon).", "r²SCAN-D3 single point, 6 cells to a run: 85 s on 16 vCPUs (Intel Xeon)."]}